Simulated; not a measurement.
{"material": "P6₃/mmc InGaO₃(11-20) on P6₃mc InN(11-20)", "family": "junctions of semiconductors and insulators", "design": {"substrate": "InN", "film": "InGaO3", "fit": 1}, "method": "One abrupt interface between two stoichiometric slabs in vacuum, at 0 K, with the film strained to the substrate. Indices are on the axes of each space group's standard setting. Each crystal was relaxed beforehand in r²SCAN+rVV10 in VASP. The learned potential PET-MAD ranked its faces and endings, and with D3 chose the arrangement, and but for magnetic metals and some other magnets set the film's thinning and inner displacements and each slab's far face, which DFT holds as they are. r²SCAN+rVV10 in our DFT code (PAW, 480 eV, dipole correction) relaxed up to 6 Å on each side of the interface, and the same atoms of each slab alone, for up to three pairs of endings. The values are those of the pair with the highest work of separation less the cost of its two cuts, which is the potential's less what the bare slabs gain in DFT. Band edges are those of the unstrained bulk crystals in HSE06, plus any spin–orbit shift from r²SCAN in VASP, lined up by the atoms' potentials in each slab's middle, and followed to the interface along any field there.", "check_against_measurements": {"summary": "The valence offsets were compared with published measurements on 103 pairs, whatever face was measured, and the conduction offsets on 40, many of them derived from measured gaps. They were 0.91 and 0.93 eV off (root mean square). Half of the valence offsets were within 0.38 eV, but 19 missed by over 1 eV, and the worst by 3.9 eV. Sorted afterwards, those with a face that is said to be made neutral by a partly filled plane, or with a warning of a field, did no better than predicting no change, and those with a gap of over 6 eV were about 1.2 eV off. The work and the dipole are unchecked. About a fifth of the library was added after this comparison: most of its magnets, ordered alloys and semimetals, every crystal of over 24 atoms, and those with Pr, Nd or a noble gas.", "properties": {"valence offset": {"bar": "missed, with a mean error in a change of 0.92 eV, against a bar of 0.35 and 1.76 for predicting no change", "least_change_taken_as_resolved": "0.95 eV"}, "conduction offset": {"bar": "missed, with a mean error in a change of 0.70 eV, against a bar of 0.35 and 1.42 for predicting no change", "least_change_taken_as_resolved": "0.95 eV"}}}, "warnings": ["Nothing tests how far the two crystals would react in time, or whether this interface could be grown. Other faces, endings or oxygen contents can give very different values."], "caution": "Some of these results are doubtful; see the notes after them.", "substrate": {"formula": "InN", "space_group": "P6_3mc", "lattice_lengths_A": [3.54, 3.54, 5.723], "face": "(11-20)", "cells_in_the_ending": 1, "outer_planes_before_relaxing": "In₂N₂, In₂N₂ at 1.8 Å", "on_the_relaxed_bare_face": "each element's outermost atom lies at a depth of 0.0 Å for N and 0.2 Å for In", "hse06_gap_eV": 0.68, "r2scan_rvv10_gap_without_spin_orbit_coupling_eV": 0.04, "spin_orbit_coupling_included": true, "bare_ionisation_energy_eV": 5.96, "bare_electron_affinity_eV": 5.27}, "film": {"formula": "InGaO3", "space_group": "P6_3/mmc", "lattice_lengths_A": [3.322, 3.322, 12.027], "face": "(11-20)", "cells_in_the_ending": 1, "outer_planes_before_relaxing": "In₂Ga₂O₆, In₂Ga₂O₆ at 1.7 Å", "on_the_relaxed_bare_face": "each element's outermost atom lies at a depth of 0.0 Å for O, 0.2 Å for In and 0.2 Å for Ga", "note": "The lattice lengths are the unstrained crystal's, and the bare levels the strained film's.", "hse06_gap_eV": 3.3, "r2scan_rvv10_gap_without_spin_orbit_coupling_eV": 2.19, "spin_orbit_coupling_included": true, "bare_ionisation_energy_eV": 7.23, "bare_electron_affinity_eV": 3.93}, "fit": "1 cell of InGaO₃(11-20) on 2 of InN(11-20), with [1-100] along [0001], in 70.2 Å² and 214 atoms; the film is strained by +2.0% and −0.5% in the plane and −0.4% along its normal", "values": {"valence_offset_eV": -1.38, "conduction_offset_eV": 1.23, "work_of_separation_J_per_m2": 2.73, "shortest_distance_across_A": 1.92, "interface_dipole_eV": -0.1, "alignment": "straddling (type I), with the lower conduction edge in InN and the higher valence edge in InN"}, "standard_errors": {}, "definitions": {"valence_offset_eV": "The film's valence edge less the substrate's.", "conduction_offset_eV": "The film's conduction edge less the substrate's.", "work_of_separation_J_per_m2": "The energy to part the interface into two relaxed slabs, with the film still strained.", "shortest_distance_across_A": "The shortest distance between an atom of the substrate and one of the film.", "interface_dipole_eV": "How far joining raises the film's levels against the substrate's, from where a common vacuum level puts them."}, "search": ["the learned potential PET-MAD, with D3's dispersion, relaxed 32 placings, and has a work of separation of 2.64 J/m² for this one", "InN ends, before relaxing and in one cell of its face, in In₂N₂, In₂N₂ at 1.8 Å", "InGaO₃ ends, before relaxing and in one cell of its face, in In₂Ga₂O₆, In₂Ga₂O₆ at 1.7 Å"], "other_endings": [], "bonding": "shortest distance across 1.92 Å (Ga–N, the film's atom first); contacts within 1.17 times their covalent radii and 0.7 Å of both atoms' shortest: Ga–N 2.8 per nm² at 1.92–1.98 Å, In–N 2.8 per nm² at 2.11–2.13 Å, O–In 8.5 per nm² at 2.12–2.31 Å", "structure": {"cell_A": [[5.723, 0.0, 0.0], [0.0, 12.264, 0.0], [0.0, 0.0, 53.76]], "symbols": "In In N N In In N N In In N N In In N N In In N N In In N N In In N N In In N N In In N N In In N N In In N N In In N N In In N N In In N N In In N N In In N N In In N N In In N N In In N N In In N N In In N N In In N N In In N N In In N N In In N N In In N N In In Ga Ga O O O O O O In In Ga Ga O O O O O O In In Ga Ga O O O O O O In In Ga Ga O O O O O O In In Ga Ga O O O O O O In In Ga Ga O O O O O O In In Ga Ga O O O O O O In In Ga Ga O O O O O O In In Ga Ga O O O O O O In In Ga Ga O O O O O O In In Ga Ga O O O O O O", "substrate_atoms": 104, "positions_from_the_learned_potential_A": [[5.6, 3.88, 7.35], [2.74, 2.25, 7.34], [3.57, 4.13, 7.1], [0.71, 2.0, 7.09], [0.01, 0.99, 8.85], [2.87, 5.14, 8.85], [3.57, 1.03, 8.89], [0.71, 5.1, 8.89], [0.0, 4.08, 10.69], [2.87, 2.05, 10.69], [3.56, 4.1, 10.65], [0.7, 2.03, 10.65], [0.01, 1.02, 12.43], [2.87, 5.11, 12.43], [3.57, 1.02, 12.43], [0.7, 5.11, 12.43], [0.01, 4.09, 14.2], [2.87, 2.04, 14.2], [3.57, 4.09, 14.2], [0.7, 2.04, 14.2], [0.01, 1.02, 15.97], [2.87, 5.11, 15.97], [3.57, 1.02, 15.97], [0.7, 5.11, 15.97], [0.01, 4.09, 17.74], [2.87, 2.04, 17.74], [3.57, 4.09, 17.74], [0.7, 2.04, 17.74], [0.01, 1.02, 19.51], [2.87, 5.11, 19.51], [3.57, 1.02, 19.51], [0.7, 5.11, 19.51], [0.01, 4.09, 21.28], [2.87, 2.04, 21.28], [3.57, 4.09, 21.28], [0.7, 2.04, 21.28], [0.01, 1.02, 23.05], [2.87, 5.11, 23.05], [3.57, 1.02, 23.05], [0.7, 5.11, 23.05], [5.71, 4.06, 24.81], [2.86, 2.05, 24.81], [3.55, 4.08, 24.79], [0.69, 2.02, 24.84], [5.72, 1.02, 26.65], [2.82, 5.16, 26.51], [3.55, 1.08, 26.61], [0.67, 5.07, 26.58], [5.71, 4.14, 28.42], [2.73, 2.15, 28.27], [3.51, 4.16, 28.21], [0.6, 2.04, 28.44], [5.6, 10.01, 7.35], [2.74, 8.38, 7.34], [3.57, 10.26, 7.1], [0.71, 8.13, 7.09], [0.01, 7.13, 8.85], [2.87, 11.27, 8.85], [3.57, 7.16, 8.89], [0.71, 11.23, 8.89], [0.0, 10.21, 10.69], [2.87, 8.19, 10.69], [3.56, 10.23, 10.65], [0.7, 8.16, 10.65], [0.01, 7.15, 12.43], [2.87, 11.24, 12.43], [3.57, 7.15, 12.43], [0.7, 11.24, 12.43], [0.01, 10.22, 14.2], [2.87, 8.18, 14.2], [3.57, 10.22, 14.2], [0.7, 8.18, 14.2], [0.01, 7.15, 15.97], [2.87, 11.24, 15.97], [3.57, 7.15, 15.97], [0.7, 11.24, 15.97], [0.01, 10.22, 17.74], [2.87, 8.18, 17.74], [3.57, 10.22, 17.74], [0.7, 8.18, 17.74], [0.01, 7.15, 19.51], [2.87, 11.24, 19.51], [3.57, 7.15, 19.51], [0.7, 11.24, 19.51], [0.01, 10.22, 21.28], [2.87, 8.18, 21.28], [3.57, 10.22, 21.28], [0.7, 8.18, 21.28], [0.01, 7.15, 23.05], [2.87, 11.24, 23.05], [3.57, 7.15, 23.05], [0.7, 11.24, 23.05], [0.04, 10.24, 24.86], [2.88, 8.21, 24.77], [3.6, 10.25, 24.81], [0.72, 8.19, 24.81], [0.04, 7.12, 26.56], [2.92, 11.3, 26.56], [3.61, 7.15, 26.5], [0.76, 11.26, 26.63], [0.19, 10.25, 28.46], [2.98, 8.31, 28.14], [3.75, 10.25, 28.23], [0.8, 8.12, 28.26], [3.28, 10.38, 46.47], [3.24, 4.25, 46.47], [1.71, 7.62, 46.4], [4.81, 1.49, 46.4], [3.51, 7.99, 46.58], [3.01, 1.86, 46.58], [1.37, 9.52, 46.67], [4.86, 11.84, 46.61], [5.14, 3.39, 46.66], [1.66, 5.71, 46.61], [0.4, 10.79, 45.06], [0.39, 4.66, 45.06], [4.34, 7.64, 44.96], [2.18, 1.51, 44.96], [0.51, 7.58, 44.94], [0.29, 1.45, 44.94], [4.36, 9.66, 44.79], [2.29, 11.77, 45.04], [2.16, 3.52, 44.79], [4.23, 5.64, 45.04], [3.27, 10.79, 43.28], [3.25, 4.65, 43.28], [1.4, 7.68, 43.27], [5.12, 1.55, 43.27], [3.31, 7.61, 43.33], [3.2, 1.48, 43.33], [1.39, 9.67, 43.33], [5.17, 11.83, 43.28], [5.13, 3.53, 43.33], [1.34, 5.69, 43.28], [0.4, 10.74, 41.65], [0.4, 4.61, 41.65], [4.21, 7.67, 41.65], [2.3, 1.54, 41.65], [0.4, 7.67, 41.65], [0.39, 1.54, 41.65], [4.21, 9.67, 41.65], [2.3, 11.81, 41.65], [2.3, 3.54, 41.65], [4.21, 5.68, 41.65], [3.26, 10.74, 40.0], [3.26, 4.61, 40.0], [1.35, 7.67, 40.0], [5.16, 1.54, 40.0], [3.26, 7.67, 40.0], [3.26, 1.54, 40.0], [1.35, 9.67, 40.0], [5.17, 11.81, 40.0], [5.17, 3.54, 40.0], [1.35, 5.68, 40.0], [0.4, 10.74, 38.34], [0.4, 4.61, 38.34], [4.21, 7.67, 38.34], [2.3, 1.54, 38.34], [0.4, 7.67, 38.34], [0.39, 1.54, 38.34], [4.21, 9.67, 38.34], [2.3, 11.81, 38.34], [2.3, 3.54, 38.34], [4.21, 5.68, 38.34], [3.26, 10.74, 36.69], [3.26, 4.61, 36.69], [1.35, 7.67, 36.69], [5.16, 1.54, 36.69], [3.26, 7.67, 36.69], [3.26, 1.54, 36.69], [1.35, 9.67, 36.69], [5.17, 11.81, 36.69], [5.17, 3.54, 36.69], [1.35, 5.68, 36.69], [0.4, 10.74, 35.03], [0.4, 4.61, 35.03], [4.21, 7.67, 35.03], [2.3, 1.54, 35.03], [0.4, 7.67, 35.03], [0.39, 1.54, 35.03], [4.21, 9.67, 35.03], [2.3, 11.81, 35.03], [2.3, 3.54, 35.03], [4.21, 5.68, 35.03], [3.26, 10.68, 33.4], [3.25, 4.56, 33.4], [1.33, 7.68, 33.37], [5.18, 1.53, 33.39], [3.24, 7.74, 33.39], [3.28, 1.61, 33.4], [1.32, 9.65, 33.38], [5.15, 11.8, 33.38], [5.17, 3.53, 33.42], [1.36, 5.69, 33.35], [0.43, 10.78, 31.74], [0.35, 4.58, 31.76], [4.13, 7.72, 31.7], [2.37, 1.58, 31.74], [0.33, 7.65, 31.72], [0.47, 1.51, 31.79], [4.21, 9.68, 31.64], [2.34, 11.86, 31.85], [2.29, 3.56, 31.67], [4.18, 5.72, 31.81], [3.28, 11.03, 30.16], [3.16, 4.87, 30.17], [1.14, 7.52, 30.05], [5.34, 1.53, 30.09], [3.09, 7.39, 30.11], [3.35, 1.28, 30.1], [1.46, 9.8, 30.17], [5.36, 11.84, 30.0], [5.0, 3.46, 30.37], [1.06, 5.55, 29.9]], "relaxed_positions_A": [[5.6, 3.88, 7.35], [2.74, 2.25, 7.34], [3.57, 4.13, 7.1], [0.71, 2.0, 7.09], [0.01, 0.99, 8.85], [2.87, 5.14, 8.85], [3.57, 1.03, 8.89], [0.71, 5.1, 8.89], [0.0, 4.08, 10.69], [2.87, 2.05, 10.69], [3.56, 4.1, 10.65], [0.7, 2.03, 10.65], [0.01, 1.02, 12.43], [2.87, 5.11, 12.43], [3.57, 1.02, 12.43], [0.7, 5.11, 12.43], [0.01, 4.09, 14.2], [2.87, 2.04, 14.2], [3.57, 4.09, 14.2], [0.7, 2.04, 14.2], [0.01, 1.02, 15.97], [2.87, 5.11, 15.97], [3.57, 1.02, 15.97], [0.7, 5.11, 15.97], [0.01, 4.09, 17.74], [2.87, 2.04, 17.74], [3.57, 4.09, 17.74], [0.7, 2.04, 17.74], [0.01, 1.02, 19.51], [2.87, 5.11, 19.51], [3.57, 1.02, 19.51], [0.7, 5.11, 19.51], [0.01, 4.09, 21.28], [2.87, 2.04, 21.28], [3.57, 4.09, 21.28], [0.7, 2.04, 21.28], [0.01, 1.02, 23.05], [2.87, 5.11, 23.05], [3.57, 1.02, 23.05], [0.7, 5.11, 23.05], [5.71, 4.06, 24.81], [2.86, 2.05, 24.81], [3.55, 4.08, 24.79], [0.69, 2.02, 24.84], [5.72, 1.02, 26.65], [2.82, 5.16, 26.51], [3.55, 1.08, 26.61], [0.67, 5.07, 26.58], [5.72, 4.14, 28.42], [2.73, 2.15, 28.28], [3.51, 4.16, 28.22], [0.6, 2.03, 28.44], [5.6, 10.01, 7.35], [2.74, 8.38, 7.34], [3.57, 10.26, 7.1], [0.71, 8.13, 7.09], [0.01, 7.13, 8.85], [2.87, 11.27, 8.85], [3.57, 7.16, 8.89], [0.71, 11.23, 8.89], [0.0, 10.21, 10.69], [2.87, 8.19, 10.69], [3.56, 10.23, 10.65], [0.7, 8.16, 10.65], [0.01, 7.15, 12.43], [2.87, 11.24, 12.43], [3.57, 7.15, 12.43], [0.7, 11.24, 12.43], [0.01, 10.22, 14.2], [2.87, 8.18, 14.2], [3.57, 10.22, 14.2], [0.7, 8.18, 14.2], [0.01, 7.15, 15.97], [2.87, 11.24, 15.97], [3.57, 7.15, 15.97], [0.7, 11.24, 15.97], [0.01, 10.22, 17.74], [2.87, 8.18, 17.74], [3.57, 10.22, 17.74], [0.7, 8.18, 17.74], [0.01, 7.15, 19.51], [2.87, 11.24, 19.51], [3.57, 7.15, 19.51], [0.7, 11.24, 19.51], [0.01, 10.22, 21.28], [2.87, 8.18, 21.28], [3.57, 10.22, 21.28], [0.7, 8.18, 21.28], [0.01, 7.15, 23.05], [2.87, 11.24, 23.05], [3.57, 7.15, 23.05], [0.7, 11.24, 23.05], [0.04, 10.23, 24.86], [2.88, 8.22, 24.77], [3.6, 10.25, 24.81], [0.72, 8.18, 24.81], [0.04, 7.11, 26.57], [2.93, 11.3, 26.56], [3.61, 7.15, 26.5], [0.77, 11.26, 26.63], [0.2, 10.25, 28.46], [2.98, 8.31, 28.14], [3.75, 10.25, 28.23], [0.79, 8.12, 28.27], [3.28, 10.38, 46.48], [3.23, 4.25, 46.47], [1.71, 7.62, 46.4], [4.81, 1.49, 46.4], [3.51, 7.99, 46.58], [3.01, 1.86, 46.59], [1.37, 9.52, 46.67], [4.86, 11.84, 46.62], [5.14, 3.39, 46.67], [1.66, 5.7, 46.62], [0.4, 10.79, 45.06], [0.39, 4.66, 45.06], [4.34, 7.64, 44.96], [2.17, 1.51, 44.96], [0.5, 7.58, 44.94], [0.29, 1.44, 44.94], [4.35, 9.65, 44.79], [2.29, 11.77, 45.04], [2.16, 3.52, 44.79], [4.23, 5.64, 45.04], [3.27, 10.78, 43.28], [3.25, 4.65, 43.28], [1.4, 7.68, 43.27], [5.12, 1.55, 43.27], [3.31, 7.61, 43.33], [3.2, 1.48, 43.33], [1.39, 9.67, 43.33], [5.17, 11.82, 43.29], [5.12, 3.53, 43.33], [1.34, 5.69, 43.29], [0.4, 10.74, 41.66], [0.39, 4.6, 41.66], [4.21, 7.67, 41.66], [2.3, 1.54, 41.66], [0.4, 7.67, 41.66], [0.39, 1.54, 41.66], [4.21, 9.67, 41.66], [2.3, 11.81, 41.66], [2.3, 3.53, 41.66], [4.21, 5.67, 41.66], [3.26, 10.74, 40.0], [3.26, 4.6, 40.0], [1.35, 7.67, 40.0], [5.16, 1.54, 40.0], [3.26, 7.67, 40.0], [3.26, 1.54, 40.0], [1.35, 9.67, 40.0], [5.17, 11.81, 40.0], [5.16, 3.53, 40.0], [1.35, 5.67, 40.0], [0.4, 10.74, 38.35], [0.39, 4.6, 38.35], [4.21, 7.67, 38.35], [2.3, 1.54, 38.35], [0.4, 7.67, 38.35], [0.39, 1.54, 38.35], [4.21, 9.67, 38.35], [2.3, 11.81, 38.35], [2.3, 3.53, 38.35], [4.21, 5.67, 38.35], [3.26, 10.74, 36.69], [3.26, 4.6, 36.69], [1.35, 7.67, 36.69], [5.16, 1.54, 36.69], [3.26, 7.67, 36.69], [3.26, 1.54, 36.69], [1.35, 9.67, 36.69], [5.17, 11.81, 36.69], [5.16, 3.53, 36.69], [1.35, 5.67, 36.69], [0.4, 10.74, 35.04], [0.39, 4.6, 35.04], [4.21, 7.67, 35.04], [2.3, 1.54, 35.04], [0.4, 7.67, 35.04], [0.39, 1.54, 35.04], [4.21, 9.67, 35.04], [2.3, 11.81, 35.04], [2.3, 3.53, 35.04], [4.21, 5.67, 35.04], [3.26, 10.67, 33.4], [3.25, 4.56, 33.4], [1.33, 7.67, 33.37], [5.18, 1.53, 33.39], [3.24, 7.74, 33.4], [3.28, 1.61, 33.41], [1.32, 9.65, 33.39], [5.14, 11.81, 33.39], [5.17, 3.52, 33.43], [1.36, 5.69, 33.36], [0.42, 10.78, 31.74], [0.35, 4.58, 31.76], [4.13, 7.72, 31.71], [2.36, 1.57, 31.74], [0.33, 7.66, 31.73], [0.47, 1.51, 31.8], [4.2, 9.68, 31.64], [2.34, 11.86, 31.86], [2.29, 3.55, 31.67], [4.18, 5.73, 31.82], [3.28, 11.04, 30.16], [3.16, 4.88, 30.17], [1.14, 7.52, 30.05], [5.34, 1.53, 30.09], [3.1, 7.38, 30.11], [3.35, 1.27, 30.11], [1.46, 9.79, 30.18], [5.36, 11.84, 30.01], [4.99, 3.46, 30.37], [1.05, 5.55, 29.91]], "largest_force_eV_per_A": 0.044}, "notes_on_the_results": {"warnings": ["r²SCAN all but closes InN's gap, so its edges are less sure."]}, "run_times": ["structure search with the learned potential PET-MAD and D3 (214 atoms): 943 s on 16 vCPUs (AMD EPYC).", "r²SCAN+rVV10 potentials and edges of a bulk crystal in our DFT code, 2 runs (4 to 10 atoms): 4 to 6 s each on 16 vCPUs (AMD EPYC).", "HSE06 band edges of a bulk crystal in our DFT code, 2 runs (4 to 10 atoms): 6 to 8 s each on 16 vCPUs (AMD EPYC).", "r²SCAN+rVV10 relaxation of a slab in our DFT code, 3 runs (104 to 214 atoms): 86 to 511 s each on 16 vCPUs (AMD EPYC).", "r²SCAN+rVV10 single point of a slab in our DFT code, 3 runs (104 to 214 atoms): 47 to 218 s each on 16 vCPUs (AMD EPYC)."]}